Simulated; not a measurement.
{"title": "C dissolved in hexagonal NbN, between its sites and at its vacancies", "series": ["C in conducting nitrides, at vacancies", "C in conducting nitrides, between the sites", "Light impurities in hexagonal NbN, at N vacancies", "Light impurities in hexagonal NbN, at Nb vacancies", "Light impurities in hexagonal NbN, between the sites"], "method": "Plane-wave PAW DFT in VASP 6.6.1, in a neutral periodic cell of the ideal crystal, of fixed size, with no spin–orbit coupling. The supercells have no spin, though PBEsol tested the guest's main structures for a moment. The learned potentials PET-OMat-S 1.0 and PET-MAD-S 1.6 proposed structures and shaped the optimiser's steps, and give none of the values. r²SCAN relaxed them with quicker settings: a coarse 2×2×2 k-mesh, a smearing of 0.2 eV, a cutoff of 400 eV, and softer PAW datasets, some with fewer semicore shells. Those also gave the guest's force constants, by central differences with the host held still. Its final energies are single points at 500 eV, with the recommended or harder datasets, on a 5×5×5 mesh in the coarse mesh's density (Harris's energy), extrapolated from a smearing of 0.1 eV to none. For those each structure was given any symmetry that it had within 0.1 Å, and stretched to those datasets' lattice, which was relaxed at 800 eV. r²SCAN+rVV10, PBEsol and RPBE gave single points at those structures on the coarse mesh, stretched to each one's own lattice (for r²SCAN+rVV10 only to first order, by the pressure), and take r²SCAN's correction for the mesh and its force constants. Each relaxed its own gases and elements.", "search": "Each potential relaxed the guest from starts all over the crystal and within 2.8 Å of each vacancy, and shook the lowest forms. Forms with a neighbour of another element in the vacancy, and the guest at that neighbour's site, were also sought. r²SCAN screened the unlike low ones by single points, and relaxed the likeliest. A lower form can be missed, and the guest meets no other defect or guest. Twenty random cases were searched again, harder and from another seed but with the same potentials. They gave no lower interstitial, and one trap that was 0.04 eV lower. ", "definitions": "A solution energy is that of putting one guest atom in the crystal, in the lowest form found, and is positive where that costs energy. It's static unless it has the zero-point energies, of the guest and the gas alone. At a vacancy the guest may take the empty site or lie beside it, and the removed atom joins its own pure element (N₂ gas; body-centred cubic Nb), so those energies are lower in a crystal that is poor in that element, and the sites are not for one equilibrium. A binding energy is that gained when an interstitial guest meets a vacancy that is already there. A solubility is the guests per host atom in equilibrium with 1 bar of each named gas, for an ideal gas and guests that don't meet. Above about −2 it only says how far the guest's activity must fall for the solution to be dilute, and any compound that the guest forms with the host would cap it. Values at a temperature count the guest's own harmonic vibrations and its equivalent places, but not the host's vibrations, expansion, melting or changes of phase, which can be worth a decade or two. A relaxation volume is the defect's swelling of the crystal at a fixed shape: the rise in the cell's pressure times its volume, over the bulk modulus for an even scaling of the perfect crystal. A free crystal's can differ much where the crystal is anisotropic or its atoms shift under pressure, and a small one even in sign. The strain energy is roughly what the even swelling would release, and hasn't been taken off.", "known_errors": "We found no sound measurement for this sort of guest and host, so these values are unchecked. In tests, a still finer mesh moved solution and binding energies by up to 0.07 eV (6%) in eight cases, harder datasets at 600 eV by up to 0.04 eV (1%) in six, and a self-consistent density moved five solution energies by up to 0.03 eV (1%). Seventeen metals' vacancies were within 3% of a second program's. The fine mesh's own correction can be 0.6 eV (20 to 60%), so the other methods, which borrow it, aren't wholly independent. The cell's size wasn't tested. Relaxation volumes come from the coarse mesh, and were up to 12% off for five interstitials, and probably about 20% for copper's vacancy, though one doubtful test gave 50%.", "host": {"name": "hexagonal NbN", "structure": "WC type", "space_group": "P-6m2 (187)", "r²SCAN lattice constants, Å": [2.952, 2.952, 2.875], "r²SCAN bulk modulus, under a uniform stretch with no relaxation, GPa": 333, "supercell": "128 sites, about 12 Å or more from their images", "formation energy, eV per atom": {"r²SCAN": -1.34, "r²SCAN+rVV10": -1.41, "PBEsol": -1.35, "RPBE": -0.97}, "r²SCAN mean Bader charges, e": {"Nb": 1.58, "N": -1.58}}, "forms": {"as an interstitial": {"solution energy, eV": {"from diamond": {"static": {"r²SCAN": 5.19, "r²SCAN+rVV10": 5.23, "PBEsol": 5.07, "RPBE": 4.79}}, "from CH₄, leaving H₂": {"static": {"r²SCAN": 6.54, "r²SCAN+rVV10": 6.45, "PBEsol": 6.37, "RPBE": 6.24}, "with zero-point energies": {"r²SCAN": 6.01, "r²SCAN+rVV10": 5.93, "PBEsol": 5.86, "RPBE": 5.74}}}, "agreement": "r²SCAN, r²SCAN+rVV10, PBEsol and RPBE put the static solution energy from diamond from 4.79 to 5.23 eV, a spread of 8% of r²SCAN's value.", "log₁₀ of the solubility in this form": {"under CH₄ and H₂": {"100 °C": {"r²SCAN": -77.7, "r²SCAN+rVV10": -76.6, "PBEsol": -75.6, "RPBE": -74.0}, "400 °C": {"r²SCAN": -40.6, "r²SCAN+rVV10": -40.0, "PBEsol": -39.5, "RPBE": -38.6}, "800 °C": {"r²SCAN": -23.2, "r²SCAN+rVV10": -22.8, "PBEsol": -22.5, "RPBE": -21.9}}}, "r²SCAN's lowest form": {"form": "The guest is on a site of N, 0.63 Å from its centre. Site with no atom of its own within 0.7 Å: N (0.6 Å from the guest). An atom of N (1.3 Å from the guest) lies off the sites, or shares one.", "guest's nearest atoms' distances, Å": {"N": [1.29]}, "guest's Bader charge, e": -0.24, "guest's Bader volume, Å³": 7.4, "quanta of the guest's vibrations, meV": [57, 82, 150], "relaxation volume, Å³": 10.0, "strain energy of the fixed cell, eV": 0.07, "atoms around the guest (x y z from it, Å)": "N 1.28 -0.14 0.00; Nb -0.98 1.03 -1.49; Nb -0.98 1.03 1.49; Nb 0.64 -1.65 -1.47; Nb 0.64 -1.65 1.47; N -2.46 0.13 0.00; N -0.86 -2.51 0.00; Nb 2.19 1.00 -1.49; Nb 2.19 1.00 1.49; N -0.92 2.70 0.00; N 0.62 0.12 2.89; N 0.62 0.12 -2.89; Nb -2.37 -1.61 -1.45; Nb -2.37 -1.61 1.45; N 2.12 -2.54 0.00; N 2.13 2.67 0.00"}}, "at the N vacancy": {"lone vacancy's formation energy, eV": {"r²SCAN": 4.63, "r²SCAN+rVV10": 4.84, "PBEsol": 4.67, "RPBE": 3.76}, "solution energy, with the making of the vacancy, eV": {"from diamond": {"static": {"r²SCAN": 1.79, "r²SCAN+rVV10": 1.93, "PBEsol": 1.83, "RPBE": 1.14}}, "from CH₄, leaving H₂": {"static": {"r²SCAN": 3.13, "r²SCAN+rVV10": 3.15, "PBEsol": 3.12, "RPBE": 2.59}, "with zero-point energies": {"r²SCAN": 2.58, "r²SCAN+rVV10": 2.6, "PBEsol": 2.59, "RPBE": 2.05}}}, "binding energy, eV": {"static": {"r²SCAN": 8.04, "r²SCAN+rVV10": 8.14, "PBEsol": 7.92, "RPBE": 7.42}, "with zero-point energies": {"r²SCAN": 8.07, "r²SCAN+rVV10": 8.17, "PBEsol": 7.95, "RPBE": 7.45}}, "agreement": "r²SCAN, r²SCAN+rVV10, PBEsol and RPBE put the static binding energy from 7.42 to 8.14 eV, a spread of 9% of r²SCAN's value.", "log₁₀ of the vacancies per host atom that would trap half of the guests": {"100 °C": {"r²SCAN": -108.5, "r²SCAN+rVV10": -109.9, "PBEsol": -106.9, "RPBE": -100.2}, "400 °C": {"r²SCAN": -60.0, "r²SCAN+rVV10": -60.8, "PBEsol": -59.1, "RPBE": -55.4}, "800 °C": {"r²SCAN": -37.5, "r²SCAN+rVV10": -38.0, "PBEsol": -36.9, "RPBE": -34.6}}, "in r²SCAN": {"form": "The guest is on a site of N, 0.0 Å from its centre.", "guest's nearest atoms' distances, Å": {"Nb": [2.24, 2.24, 2.24, 2.24, 2.24, 2.24], "N": [2.91, 2.91]}, "guest's Bader charge, e": -1.6, "guest's Bader volume, Å³": 10.6, "quanta of the guest's vibrations, meV": [73, 73, 80], "relaxation volume, Å³": 0.9, "strain energy of the fixed cell, eV": 0.0, "atoms around the guest (x y z from it, Å)": "Nb 0.00 -1.72 -1.45; Nb 0.00 -1.72 1.45; Nb -1.49 0.86 -1.45; Nb -1.49 0.86 1.45; Nb 1.49 0.86 -1.45; Nb 1.49 0.86 1.45; N 0.00 0.00 2.91; N 0.00 0.00 -2.91; N 2.98 0.00 0.00; N -2.98 0.00 0.00; N -1.49 2.58 0.00; N 1.49 2.58 0.00; N 1.49 -2.58 0.00; N -1.49 -2.58 0.00"}}, "at the Nb vacancy": {"lone vacancy's formation energy, eV": {"r²SCAN": 3.68, "r²SCAN+rVV10": 3.89, "PBEsol": 3.69, "RPBE": 3.07}, "solution energy, with the making of the vacancy, eV": {"from diamond": {"static": {"r²SCAN": 6.71, "r²SCAN+rVV10": 6.88, "PBEsol": 6.63, "RPBE": 5.89}}, "from CH₄, leaving H₂": {"static": {"r²SCAN": 8.05, "r²SCAN+rVV10": 8.1, "PBEsol": 7.92, "RPBE": 7.34}, "with zero-point energies": {"r²SCAN": 7.52, "r²SCAN+rVV10": 7.57, "PBEsol": 7.41, "RPBE": 6.83}}}, "binding energy, eV": {"static": {"r²SCAN": 2.16, "r²SCAN+rVV10": 2.24, "PBEsol": 2.13, "RPBE": 1.97}, "with zero-point energies": {"r²SCAN": 2.17, "r²SCAN+rVV10": 2.25, "PBEsol": 2.14, "RPBE": 1.98}}, "agreement": "r²SCAN, r²SCAN+rVV10, PBEsol and RPBE put the static binding energy from 1.97 to 2.24 eV, a spread of 13% of r²SCAN's value.", "log₁₀ of the vacancies per host atom that would trap half of the guests": {"100 °C": {"r²SCAN": -29.6, "r²SCAN+rVV10": -30.7, "PBEsol": -29.2, "RPBE": -27.1}, "400 °C": {"r²SCAN": -16.5, "r²SCAN+rVV10": -17.1, "PBEsol": -16.3, "RPBE": -15.1}, "800 °C": {"r²SCAN": -10.5, "r²SCAN+rVV10": -10.9, "PBEsol": -10.4, "RPBE": -9.6}}, "in r²SCAN": {"form": "The guest is on a site of N, 0.08 Å from its centre. Site with no atom of its own within 0.7 Å: Nb (2.3 Å from the guest). An atom of N (1.3 Å from the guest) lies off the sites, or shares one.", "guest's nearest atoms' distances, Å": {"N": [1.32]}, "guest's Bader charge, e": -0.41, "guest's Bader volume, Å³": 7.7, "quanta of the guest's vibrations, meV": [67, 75, 127], "relaxation volume, Å³": -0.4, "strain energy of the fixed cell, eV": 0.0, "atoms around the guest (x y z from it, Å)": "N 0.00 -0.95 -0.92; Nb -1.51 0.81 1.41; Nb 1.51 0.81 1.41; Nb 0.00 -1.84 1.30; Nb -1.46 0.81 -1.52; Nb 1.46 0.81 -1.52; N 0.00 -0.07 2.85; N -1.50 2.52 -0.06; N 1.50 2.52 -0.06; N 2.96 -0.07 -0.06; N -2.96 -0.07 -0.06; N 0.00 0.10 -3.09; N 1.61 -2.73 0.06; N -1.61 -2.73 0.06"}}}, "run_times": ["a perfect crystal, relaxed in r²SCAN in VASP, 4 runs (1 to 2 atoms): 56 to 270 s each on 32 vCPUs (AMD EPYC).", "a perfect crystal, relaxed in PBEsol in VASP, 3 runs (1 to 2 atoms): 43 to 106 s each on 32 vCPUs (AMD EPYC).", "a perfect crystal, relaxed in RPBE in VASP, 3 runs (1 to 2 atoms): 35 to 94 s each on 32 vCPUs (AMD EPYC, Intel Xeon).", "a perfect crystal, relaxed in r²SCAN+rVV10 in VASP, 3 runs (1 to 2 atoms): 68 to 156 s each on 32 vCPUs (AMD EPYC).", "a reference gas, relaxed in r²SCAN in VASP, with its vibrations, 3 runs (2 to 5 atoms): 197 to 443 s each on 16 vCPUs (AMD EPYC).", "a reference gas, relaxed in PBEsol in VASP, with its vibrations, 3 runs (2 to 5 atoms): 131 to 223 s each on 16 vCPUs (AMD EPYC).", "a reference gas, relaxed in RPBE in VASP, with its vibrations, 3 runs (2 to 5 atoms): 90 to 269 s each on 16 vCPUs (AMD EPYC, Intel Xeon).", "a reference gas, relaxed in r²SCAN+rVV10 in VASP, with its vibrations, 3 runs (2 to 5 atoms): 550 to 2,214 s each on 16 vCPUs (AMD EPYC).", "single points in r²SCAN and r²SCAN+rVV10 in VASP, with Bader charges by critic2, and r²SCAN's levels on the fine mesh, 9 runs (127 to 129 atoms): 3,062 to 9,208 s each on 32 vCPUs (AMD EPYC, Intel Xeon).", "a PBEsol single point in VASP, on the coarse mesh, 9 runs (127 to 129 atoms): 879 to 1,380 s each on 16 vCPUs (AMD EPYC).", "a RPBE single point in VASP, on the coarse mesh, 9 runs (127 to 129 atoms): 874 to 2,000 s each on 16 vCPUs (AMD EPYC, Intel Xeon).", "a search for forms and paths with the learned potential PET-OMat-S 1.0, which only proposes structures (129 atoms): 2,208 s on 8 vCPUs (AMD EPYC).", "a search for forms and paths with the learned potential PET-MAD-S 1.6, which only proposes structures (129 atoms): 4,370 s on 8 vCPUs (AMD EPYC).", "the choice of the next runs, with any further paths from the learned potential PET-OMat-S 1.0, 7 runs: 4 to 387 s each on 4 vCPUs (AMD EPYC, Intel Xeon).", "a r²SCAN single point in VASP, to screen a proposed structure, 77 runs (128 to 129 atoms): 634 to 1,572 s each on 16 vCPUs (AMD EPYC, Intel Xeon).", "a r²SCAN relaxation in VASP, with the guest's force constants, 5 runs (128 to 129 atoms): 2,814 to 4,007 s each on 32 vCPUs (AMD EPYC, Intel Xeon).", "a r²SCAN search for a saddle in VASP, with the guest's force constants and a descent to its ends, 4 runs (129 atoms): 4,817 to 8,678 s each on 32 vCPUs (AMD EPYC, Intel Xeon).", "a r²SCAN search for a saddle in VASP, from an elastic band, with the guest's force constants and a descent to its ends, 2 runs (129 atoms): 12,941 to 18,612 s each on 32 vCPUs (AMD EPYC, Intel Xeon).", "PBEsol single points in VASP, with and without spin, 4 runs (128 to 129 atoms): 1,508 to 3,192 s each on 16 vCPUs (AMD EPYC, Intel Xeon).", "a search for single sites' forms with the learned potential PET-MAD-S 1.6, which only proposes structures, 2 runs (127 atoms): 447 to 590 s each on 4 vCPUs (AMD EPYC, Intel Xeon).", "a search for single sites' forms with the learned potential PET-OMat-S 1.0, which only proposes structures, 2 runs (127 atoms): 361 to 445 s each on 4 vCPUs (AMD EPYC).", "a r²SCAN relaxation in VASP, 2 runs (127 atoms): 1,108 to 2,052 s each on 32 vCPUs (AMD EPYC).", "a search for the guest's forms at a vacancy with the learned potential PET-OMat-S 1.0, which only proposes structures, 4 runs (128 atoms): 104 to 201 s each on 8 vCPUs (AMD EPYC, Intel Xeon).", "a search for the guest's forms at a vacancy with the learned potential PET-MAD-S 1.6, which only proposes structures, 2 runs (128 atoms): 193 to 295 s each on 8 vCPUs (AMD EPYC)."]}